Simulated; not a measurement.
{"formula": "LuY3O6", "space_group": "C2", "property": "infrared spectrum", "method": {"name": "r²SCAN, from the harmonic vibrations at Γ and the Born charges", "program": "dft", "known_error": "In our tests of r²SCAN on 200 measured infrared and Raman lines of 41 crystals, half of the frequencies were within 1.6% and nine in ten within 7%, soft ones worst, but no intensity was compared with a measurement."}, "notes": ["By symmetry, the optical modes are 57A + 60B, seen in both Raman and infrared spectra.", "Only a few kinds of bond are examined in naming a mode's motion, so it may also stretch others.", "The lines are at their harmonic, transverse frequencies. Stability away from Γ wasn't calculated. Intensities are areas, averaged over directions and for a mole of the formula as it's written. A relative one has the largest as 100. Brackets give the direction of the field that is absorbed. Only the main shares of the kinetic energy are given.", "The remaining notes are on the crystal's structure and ground state.", "The gap in r²SCAN is typically 20 to 30% too narrow, by our tests."], "caution": "Some of these results are doubtful; see the notes after them.", "values": {"infrared_active_lines": 117, "strongest_line_cm-1": 367, "its_intensity_km_per_mol": 1012, "total_intensity_km_per_mol": 8143, "highest_polar_longitudinal_frequency_cm-1": 622, "lines": [{"frequency_cm-1": 101, "symmetry": "A (∥ b)", "relative_intensity": 0, "raman_active": true, "kinetic_energy": "Lu 72%, Y 23%"}, {"frequency_cm-1": 104, "symmetry": "A (∥ b)", "relative_intensity": 0, "raman_active": true, "kinetic_energy": "Y 52%, Lu 42%"}, {"frequency_cm-1": 104, "symmetry": "B (⊥ b)", "relative_intensity": 0, "raman_active": true, "kinetic_energy": "Lu 76%, Y 19%"}, {"frequency_cm-1": 107, "symmetry": "B (⊥ b)", "relative_intensity": 0, "raman_active": true, "kinetic_energy": "Lu 62%, Y 32%"}, {"frequency_cm-1": 109, "symmetry": "A (∥ b)", "relative_intensity": 0, "raman_active": true, "kinetic_energy": "Lu 62%, Y 32%"}, {"frequency_cm-1": 115, "symmetry": "B (⊥ b)", "relative_intensity": 0, "raman_active": true, "kinetic_energy": "Lu 57%, Y 38%"}, {"frequency_cm-1": 116, "symmetry": "B (⊥ b)", "relative_intensity": 0, "raman_active": true, "kinetic_energy": "Lu 61%, Y 34%"}, {"frequency_cm-1": 117, "symmetry": "A (∥ b)", "relative_intensity": 0, "raman_active": true, "kinetic_energy": "Lu 49%, Y 46%"}, {"frequency_cm-1": 117, "symmetry": "B (⊥ b)", "relative_intensity": 0, "raman_active": true, "kinetic_energy": "Y 82%"}, {"frequency_cm-1": 119, "symmetry": "A (∥ b)", "relative_intensity": 0, "raman_active": true, "kinetic_energy": "Y 73%, Lu 19%"}, {"frequency_cm-1": 122, "symmetry": "B (⊥ b)", "relative_intensity": 0, "raman_active": true, "kinetic_energy": "Y 55%, Lu 38%"}, {"frequency_cm-1": 127, "symmetry": "A (∥ b)", "relative_intensity": 0, "raman_active": true, "kinetic_energy": "Y 83%"}, {"frequency_cm-1": 135, "symmetry": "A (∥ b)", "relative_intensity": 0, "raman_active": true, "kinetic_energy": "Lu 55%, Y 39%"}, {"frequency_cm-1": 136, "symmetry": "B (⊥ b)", "relative_intensity": 0, "raman_active": true, "kinetic_energy": "Lu 67%, Y 29%"}, {"frequency_cm-1": 142, "symmetry": "B (⊥ b)", "relative_intensity": 0, "raman_active": true, "kinetic_energy": "Lu 61%, Y 35%"}, {"frequency_cm-1": 151, "symmetry": "B (⊥ b)", "relative_intensity": 0, "raman_active": true, "kinetic_energy": "Y 70%, Lu 26%"}, {"frequency_cm-1": 152, "symmetry": "A (∥ b)", "relative_intensity": 0, "raman_active": true, "kinetic_energy": "Y 84%"}, {"frequency_cm-1": 153, "symmetry": "B (⊥ b)", "relative_intensity": 0, "raman_active": true, "kinetic_energy": "Y 80%"}, {"frequency_cm-1": 155, "symmetry": "B (⊥ b)", "relative_intensity": 0, "raman_active": true, "kinetic_energy": "Y 73%, Lu 20%"}, {"frequency_cm-1": 157, "symmetry": "A (∥ b)", "relative_intensity": 0, "raman_active": true, "kinetic_energy": "Y 70%, Lu 23%"}, {"frequency_cm-1": 160, "symmetry": "A (∥ b)", "relative_intensity": 0, "raman_active": true, "kinetic_energy": "Y 73%, Lu 21%"}, {"frequency_cm-1": 161, "symmetry": "B (⊥ b)", "relative_intensity": 0, "raman_active": true, "kinetic_energy": "Y 76%, Lu 18%"}, {"frequency_cm-1": 165, "symmetry": "B (⊥ b)", "relative_intensity": 0, "raman_active": true, "kinetic_energy": "Y 82%"}, {"frequency_cm-1": 171, "symmetry": "B (⊥ b)", "relative_intensity": 0, "raman_active": true, "kinetic_energy": "Y 82%"}, {"frequency_cm-1": 178, "symmetry": "A (∥ b)", "relative_intensity": 0, "raman_active": true, "kinetic_energy": "Y 84%"}, {"frequency_cm-1": 180, "symmetry": "A (∥ b)", "relative_intensity": 0, "raman_active": true, "kinetic_energy": "Y 88%"}, {"frequency_cm-1": 183, "symmetry": "B (⊥ b)", "relative_intensity": 0, "raman_active": true, "kinetic_energy": "Y 90%"}, {"frequency_cm-1": 185, "symmetry": "B (⊥ b)", "relative_intensity": 0, "raman_active": true, "kinetic_energy": "Y 88%"}, {"frequency_cm-1": 187, "symmetry": "A (∥ b)", "relative_intensity": 0, "raman_active": true, "kinetic_energy": "Y 83%"}, {"frequency_cm-1": 192, "symmetry": "A (∥ b)", "relative_intensity": 0, "raman_active": true, "kinetic_energy": "Y 87%"}, {"frequency_cm-1": 196, "symmetry": "A (∥ b)", "relative_intensity": 0, "raman_active": true, "kinetic_energy": "Y 60%, Lu 31%"}, {"frequency_cm-1": 215, "symmetry": "B (⊥ b)", "relative_intensity": 0, "raman_active": true, "kinetic_energy": "Y 69%, Lu 21%"}, {"frequency_cm-1": 220, "symmetry": "B (⊥ b)", "relative_intensity": 0, "raman_active": true, "kinetic_energy": "Y 76%"}, {"frequency_cm-1": 222, "symmetry": "A (∥ b)", "relative_intensity": 0, "raman_active": true, "kinetic_energy": "Y 82%"}, {"frequency_cm-1": 224, "symmetry": "B (⊥ b)", "relative_intensity": 0, "raman_active": true, "kinetic_energy": "Y 80%"}, {"frequency_cm-1": 227, "symmetry": "A (∥ b)", "relative_intensity": 2, "raman_active": true, "kinetic_energy": "Y 78%"}, {"frequency_cm-1": 228, "symmetry": "B (⊥ b)", "relative_intensity": 0, "raman_active": true, "kinetic_energy": "Y 85%"}, {"frequency_cm-1": 230, "symmetry": "A (∥ b)", "relative_intensity": 0, "raman_active": true, "kinetic_energy": "Y 84%"}, {"frequency_cm-1": 235, "symmetry": "B (⊥ b)", "relative_intensity": 2, "raman_active": true, "kinetic_energy": "Y 80%, O 15%"}, {"frequency_cm-1": 236, "symmetry": "A (∥ b)", "relative_intensity": 2, "raman_active": true, "kinetic_energy": "Y 85%"}, {"frequency_cm-1": 240, "symmetry": "B (⊥ b)", "relative_intensity": 5, "raman_active": true, "kinetic_energy": "Y 81%, O 19%"}, {"frequency_cm-1": 240, "symmetry": "A (∥ b)", "relative_intensity": 0, "raman_active": true, "kinetic_energy": "Y 89%"}, {"frequency_cm-1": 281, "symmetry": "B (⊥ b)", "relative_intensity": 26, "raman_active": true, "kinetic_energy": "Y 66%, O 25%"}, {"frequency_cm-1": 281, "symmetry": "B (⊥ b)", "relative_intensity": 10, "raman_active": true, "kinetic_energy": "Y 70%, O 22%"}, {"frequency_cm-1": 284, "symmetry": "B (⊥ b)", "relative_intensity": 88, "raman_active": true, "kinetic_energy": "O 74%, Y 23%"}, {"frequency_cm-1": 285, "symmetry": "A (∥ b)", "relative_intensity": 15, "raman_active": true, "kinetic_energy": "Y 74%, O 20%"}, {"frequency_cm-1": 290, "symmetry": "A (∥ b)", "relative_intensity": 78, "raman_active": true, "kinetic_energy": "O 69%, Y 29%", "motion": "stretches Y–O"}, {"frequency_cm-1": 295, "symmetry": "B (⊥ b)", "relative_intensity": 74, "raman_active": true, "kinetic_energy": "O 60%, Y 40%", "motion": "stretches Y–O"}, {"frequency_cm-1": 309, "symmetry": "A (∥ b)", "relative_intensity": 0, "raman_active": true, "kinetic_energy": "O 93%"}, {"frequency_cm-1": 310, "symmetry": "B (⊥ b)", "relative_intensity": 1, "raman_active": true, "kinetic_energy": "O 92%"}, {"frequency_cm-1": 313, "symmetry": "A (∥ b)", "relative_intensity": 1, "raman_active": true, "kinetic_energy": "O 92%", "motion": "stretches Y–O"}, {"frequency_cm-1": 313, "symmetry": "B (⊥ b)", "relative_intensity": 1, "raman_active": true, "kinetic_energy": "O 90%", "motion": "stretches Y–O"}, {"frequency_cm-1": 316, "symmetry": "A (∥ b)", "relative_intensity": 18, "raman_active": true, "kinetic_energy": "O 84%, Y 15%", "motion": "stretches Y–O"}, {"frequency_cm-1": 316, "symmetry": "B (⊥ b)", "relative_intensity": 0, "raman_active": true, "kinetic_energy": "O 92%", "motion": "stretches Y–O"}, {"frequency_cm-1": 319, "symmetry": "B (⊥ b)", "relative_intensity": 1, "raman_active": true, "kinetic_energy": "O 90%", "motion": "stretches Y–O"}, {"frequency_cm-1": 321, "symmetry": "B (⊥ b)", "relative_intensity": 8, "raman_active": true, "kinetic_energy": "O 88%", "motion": "stretches Y–O"}, {"frequency_cm-1": 322, "symmetry": "A (∥ b)", "relative_intensity": 4, "raman_active": true, "kinetic_energy": "O 92%", "motion": "stretches Y–O"}, {"frequency_cm-1": 325, "symmetry": "A (∥ b)", "relative_intensity": 0, "raman_active": true, "kinetic_energy": "O 97%"}, {"frequency_cm-1": 325, "symmetry": "B (⊥ b)", "relative_intensity": 32, "raman_active": true, "kinetic_energy": "O 87%", "motion": "stretches Y–O"}, {"frequency_cm-1": 327, "symmetry": "B (⊥ b)", "relative_intensity": 15, "raman_active": true, "kinetic_energy": "O 93%", "motion": "stretches Y–O"}, {"frequency_cm-1": 328, "symmetry": "A (∥ b)", "relative_intensity": 35, "raman_active": true, "kinetic_energy": "O 92%", "motion": "stretches Y–O"}, {"frequency_cm-1": 332, "symmetry": "A (∥ b)", "relative_intensity": 2, "raman_active": true, "kinetic_energy": "O 97%", "motion": "stretches Y–O"}, {"frequency_cm-1": 332, "symmetry": "B (⊥ b)", "relative_intensity": 44, "raman_active": true, "kinetic_energy": "O 89%", "motion": "stretches Y–O"}, {"frequency_cm-1": 348, "symmetry": "B (⊥ b)", "relative_intensity": 2, "raman_active": true, "kinetic_energy": "O 96%"}, {"frequency_cm-1": 349, "symmetry": "A (∥ b)", "relative_intensity": 0, "raman_active": true, "kinetic_energy": "O 95%", "motion": "stretches Y–O"}, {"frequency_cm-1": 350, "symmetry": "B (⊥ b)", "relative_intensity": 0, "raman_active": true, "kinetic_energy": "O 96%"}, {"frequency_cm-1": 351, "symmetry": "B (⊥ b)", "relative_intensity": 0, "raman_active": true, "kinetic_energy": "O 96%", "motion": "stretches Y–O"}, {"frequency_cm-1": 351, "symmetry": "A (∥ b)", "relative_intensity": 2, "raman_active": true, "kinetic_energy": "O 96%"}, {"frequency_cm-1": 354, "symmetry": "B (⊥ b)", "relative_intensity": 0, "raman_active": true, "kinetic_energy": "O 97%", "motion": "stretches Y–O"}, {"frequency_cm-1": 355, "symmetry": "A (∥ b)", "relative_intensity": 0, "raman_active": true, "kinetic_energy": "O 96%", "motion": "stretches Y–O"}, {"frequency_cm-1": 359, "symmetry": "A (∥ b)", "relative_intensity": 0, "raman_active": true, "kinetic_energy": "O 95%", "motion": "stretches Y–O"}, {"frequency_cm-1": 361, "symmetry": "A (∥ b)", "relative_intensity": 1, "raman_active": true, "kinetic_energy": "O 95%", "motion": "stretches Y–O"}, {"frequency_cm-1": 363, "symmetry": "B (⊥ b)", "relative_intensity": 85, "raman_active": true, "kinetic_energy": "O 90%", "motion": "stretches Y–O"}, {"frequency_cm-1": 367, "symmetry": "A (∥ b)", "relative_intensity": 92, "raman_active": true, "kinetic_energy": "O 90%", "motion": "stretches Y–O"}, {"frequency_cm-1": 367, "symmetry": "B (⊥ b)", "relative_intensity": 100, "raman_active": true, "kinetic_energy": "O 89%", "motion": "stretches Y–O"}, {"frequency_cm-1": 377, "symmetry": "B (⊥ b)", "relative_intensity": 2, "raman_active": true, "kinetic_energy": "O 94%", "motion": "stretches Y–O"}, {"frequency_cm-1": 381, "symmetry": "A (∥ b)", "relative_intensity": 0, "raman_active": true, "kinetic_energy": "O 95%", "motion": "stretches Y–O"}, {"frequency_cm-1": 382, "symmetry": "A (∥ b)", "relative_intensity": 0, "raman_active": true, "kinetic_energy": "O 92%", "motion": "stretches Y–O"}, {"frequency_cm-1": 382, "symmetry": "B (⊥ b)", "relative_intensity": 1, "raman_active": true, "kinetic_energy": "O 93%", "motion": "stretches Y–O"}, {"frequency_cm-1": 385, "symmetry": "A (∥ b)", "relative_intensity": 0, "raman_active": true, "kinetic_energy": "O 93%", "motion": "stretches Y–O"}, {"frequency_cm-1": 392, "symmetry": "A (∥ b)", "relative_intensity": 0, "raman_active": true, "kinetic_energy": "O 92%", "motion": "stretches Y–O"}, {"frequency_cm-1": 398, "symmetry": "A (∥ b)", "relative_intensity": 0, "raman_active": true, "kinetic_energy": "O 94%", "motion": "stretches Y–O"}, {"frequency_cm-1": 399, "symmetry": "B (⊥ b)", "relative_intensity": 1, "raman_active": true, "kinetic_energy": "O 95%", "motion": "stretches Y–O"}, {"frequency_cm-1": 400, "symmetry": "B (⊥ b)", "relative_intensity": 0, "raman_active": true, "kinetic_energy": "O 95%", "motion": "stretches Y–O"}, {"frequency_cm-1": 401, "symmetry": "A (∥ b)", "relative_intensity": 0, "raman_active": true, "kinetic_energy": "O 95%", "motion": "stretches Y–O"}, {"frequency_cm-1": 411, "symmetry": "B (⊥ b)", "relative_intensity": 3, "raman_active": true, "kinetic_energy": "O 98%"}, {"frequency_cm-1": 413, "symmetry": "B (⊥ b)", "relative_intensity": 3, "raman_active": true, "kinetic_energy": "O 99%"}, {"frequency_cm-1": 414, "symmetry": "A (∥ b)", "relative_intensity": 2, "raman_active": true, "kinetic_energy": "O 98%", "motion": "stretches Y–O"}, {"frequency_cm-1": 428, "symmetry": "A (∥ b)", "relative_intensity": 0, "raman_active": true, "kinetic_energy": "O 97%", "motion": "stretches Y–O"}, {"frequency_cm-1": 436, "symmetry": "B (⊥ b)", "relative_intensity": 0, "raman_active": true, "kinetic_energy": "O 96%", "motion": "stretches Y–O"}, {"frequency_cm-1": 438, "symmetry": "A (∥ b)", "relative_intensity": 0, "raman_active": true, "kinetic_energy": "O 96%", "motion": "stretches Y–O"}, {"frequency_cm-1": 438, "symmetry": "B (⊥ b)", "relative_intensity": 0, "raman_active": true, "kinetic_energy": "O 96%", "motion": "stretches Y–O"}, {"frequency_cm-1": 444, "symmetry": "A (∥ b)", "relative_intensity": 0, "raman_active": true, "kinetic_energy": "O 95%", "motion": "stretches Y–O"}, {"frequency_cm-1": 456, "symmetry": "B (⊥ b)", "relative_intensity": 1, "raman_active": true, "kinetic_energy": "O 98%", "motion": "stretches Y–O"}, {"frequency_cm-1": 461, "symmetry": "B (⊥ b)", "relative_intensity": 4, "raman_active": true, "kinetic_energy": "O 98%", "motion": "stretches Y–O"}, {"frequency_cm-1": 462, "symmetry": "A (∥ b)", "relative_intensity": 2, "raman_active": true, "kinetic_energy": "O 98%", "motion": "stretches Y–O"}, {"frequency_cm-1": 470, "symmetry": "B (⊥ b)", "relative_intensity": 0, "raman_active": true, "kinetic_energy": "O 99%", "motion": "stretches Y–O"}, {"frequency_cm-1": 470, "symmetry": "B (⊥ b)", "relative_intensity": 0, "raman_active": true, "kinetic_energy": "O 99%", "motion": "stretches Y–O"}, {"frequency_cm-1": 470, "symmetry": "A (∥ b)", "relative_intensity": 0, "raman_active": true, "kinetic_energy": "O 99%", "motion": "stretches Y–O"}, {"frequency_cm-1": 487, "symmetry": "B (⊥ b)", "relative_intensity": 0, "raman_active": true, "kinetic_energy": "O 99%", "motion": "stretches Y–O and Lu–O"}, {"frequency_cm-1": 488, "symmetry": "A (∥ b)", "relative_intensity": 0, "raman_active": true, "kinetic_energy": "O 99%", "motion": "stretches Y–O"}, {"frequency_cm-1": 489, "symmetry": "B (⊥ b)", "relative_intensity": 0, "raman_active": true, "kinetic_energy": "O 99%", "motion": "stretches Y–O"}, {"frequency_cm-1": 514, "symmetry": "A (∥ b)", "relative_intensity": 0, "raman_active": true, "kinetic_energy": "O 96%", "motion": "stretches Y–O"}, {"frequency_cm-1": 530, "symmetry": "B (⊥ b)", "relative_intensity": 0, "raman_active": true, "kinetic_energy": "O 96%", "motion": "stretches Y–O"}, {"frequency_cm-1": 532, "symmetry": "B (⊥ b)", "relative_intensity": 0, "raman_active": true, "kinetic_energy": "O 96%", "motion": "stretches Y–O"}, {"frequency_cm-1": 535, "symmetry": "A (∥ b)", "relative_intensity": 0, "raman_active": true, "kinetic_energy": "O 96%", "motion": "stretches Y–O"}, {"frequency_cm-1": 559, "symmetry": "A (∥ b)", "relative_intensity": 8, "raman_active": true, "kinetic_energy": "O 95%", "motion": "stretches Y–O"}, {"frequency_cm-1": 560, "symmetry": "B (⊥ b)", "relative_intensity": 10, "raman_active": true, "kinetic_energy": "O 95%", "motion": "stretches Y–O"}, {"frequency_cm-1": 563, "symmetry": "B (⊥ b)", "relative_intensity": 10, "raman_active": true, "kinetic_energy": "O 94%", "motion": "stretches Y–O"}, {"frequency_cm-1": 568, "symmetry": "A (∥ b)", "relative_intensity": 0, "raman_active": true, "kinetic_energy": "O 100%", "motion": "stretches Y–O"}, {"frequency_cm-1": 575, "symmetry": "A (∥ b)", "relative_intensity": 0, "raman_active": true, "kinetic_energy": "O 100%", "motion": "stretches Y–O"}, {"frequency_cm-1": 576, "symmetry": "A (∥ b)", "relative_intensity": 0, "raman_active": true, "kinetic_energy": "O 100%", "motion": "stretches Y–O"}, {"frequency_cm-1": 589, "symmetry": "A (∥ b)", "relative_intensity": 0, "raman_active": true, "kinetic_energy": "O 96%", "motion": "stretches Lu–O and Y–O"}, {"frequency_cm-1": 591, "symmetry": "A (∥ b)", "relative_intensity": 0, "raman_active": true, "kinetic_energy": "O 95%", "motion": "stretches Y–O"}, {"frequency_cm-1": 595, "symmetry": "A (∥ b)", "relative_intensity": 0, "raman_active": true, "kinetic_energy": "O 96%", "motion": "stretches Y–O"}, {"frequency_cm-1": 597, "symmetry": "B (⊥ b)", "relative_intensity": 0, "raman_active": true, "kinetic_energy": "O 96%", "motion": "stretches Y–O"}, {"frequency_cm-1": 598, "symmetry": "B (⊥ b)", "relative_intensity": 0, "raman_active": true, "kinetic_energy": "O 96%", "motion": "stretches Y–O"}]}, "structure": {"cell": {"a": 14.913, "b": 10.548, "c": 10.543, "beta": 134.99}, "sites": [["Lu", "2a", 0, 0, 0], ["Lu", "2a", 0, 0.498, 0], ["Lu", "4c", 0.249, 0.2819, 0.2166], ["Y", "2b", 0, 0.0636, 0.5], ["Y", "2b", 0, 0.5656, 0.5], ["Y", "4c", 0.0009, 0.2808, 0.2478], ["Y", "4c", 0.0005, 0.7827, 0.7504], ["Y", "4c", 0.2174, 0.5319, 0.4671], ["Y", "4c", 0.2187, 0.0319, 0.969], ["Y", "4c", 0.249, 0.7819, 0.2809], ["O", "4c", 0.0959, 0.6501, 0.2038], ["O", "4c", 0.0981, 0.4119, 0.4879], ["O", "4c", 0.0995, 0.1517, 0.995], ["O", "4c", 0.1017, 0.9104, 0.7087], ["O", "4c", 0.128, 0.9249, 0.2778], ["O", "4c", 0.1285, 0.423, 0.9793], ["O", "4c", 0.1301, 0.1409, 0.4787], ["O", "4c", 0.1305, 0.6427, 0.7814], ["O", "4c", 0.1395, 0.8818, 0.0202], ["O", "4c", 0.1409, 0.1842, 0.7626], ["O", "4c", 0.1417, 0.3798, 0.2587], ["O", "4c", 0.1432, 0.6863, 0.5239]], "relaxed_in": "r²SCAN", "starting_structure": "a guess, made by putting other elements into another crystal's structure, and relaxing or resizing it with learned potentials"}, "ground_state": {"method": "r²SCAN", "program": "dft", "energy_above_hull_meV_per_atom": 2, "magnetic_order": "none"}, "notes_on_the_results": {"notes": ["The second strongest line, at 367 cm⁻¹, is 92% as strong as the strongest, so a small error could make them change places.", "The Born charges, as means over directions and each element's atoms, are 3.52 for Lu, 3.69 for Y and −2.43 for O. A line's dipole needn't follow from the mean Born charges, since their principal values run from 2.90 to 4.25 for Y."]}, "run_times": {"this_property": ["r²SCAN DFPT Γ-point phonons, permittivity and Born charges with their ground state (40 atoms, 24 k-points, further k-points of its own for the field's response): 5.0 min on 16 vCPUs (AMD EPYC)."]}}